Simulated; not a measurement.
{"series": "A free film of a compound in the phase wurtzite (P6₃mc) with (0001) faces, 6 layers of cations thick, in a 2×2 cell, at its crystal's own lattice, with 1 × (OH⁻ added on the polarisation's positive face and H⁺ added on its negative one) in the cell", "what_changes": "the compound", "about": "These values are gathered from the members' own records, and the series may have further members that aren't given here. A pair of members is compared in the methods that have both. The methods disagree on it if two put it in opposite orders, each by more than any stated margin, and it's otherwise too close to tell if one is within that margin. Signs are counted likewise. A percentage is null where the mean size is within the margin. Agreement between methods doesn't show that they're right.", "quantities": [{"quantity": "the film's energy over the compound's usual crystal, against free H2O at 0 K, in meV per cation", "methods_and_checks": ["Single points, in VASP unless another code is named, on r²SCAN+rVV10 structures that the learned potential PET-MAD searched, at 0 K with static nuclei. One-shot HSE06 is HSE06's energy and levels on r²SCAN+rVV10's orbitals, without self-consistency. It hasn't been checked against measurements. A search with twice the effort, from another seed, found a lower form, by over 0.02 J/m², in 3 of 34 films with an ending or moved ions that keep their phase. The largest gain was 0.09 J/m², or 8% of their mean surface energy. The records give the forms so found, but a film with no such start may have missed as much."], "members": [{"member": "AlN", "note": "A film that we count as having left this phase is 0.59 J/m² lower in r²SCAN+rVV10. Its faces have over 11 μC/cm² of uncancelled charge. The gap of the film is closed in r²SCAN+rVV10, so electrons may have moved between its faces or into empty states. Its k-mesh is then too coarse, so its energies and the vacuum's step are unsure, and no band edge is given. Any faces with which it leaves its phase are passed over, so its faces needn't be those that it has at other thicknesses. The bare film that its change counts from is only metastable, 0.69 J/m² over one that has left the phase, in r²SCAN+rVV10.", "r²SCAN+rVV10": 428.4, "r²SCAN": 401.7, "PBEsol": 385.7, "LDA": 379.9}, {"member": "GaN", "note": "A film that we count as having left this phase is 0.36 J/m² lower in r²SCAN+rVV10. Its faces have over 11 μC/cm² of uncancelled charge. The gap of the film is closed in r²SCAN+rVV10, so electrons may have moved between its faces or into empty states. Its k-mesh is then too coarse, so its energies and the vacuum's step are unsure, and no band edge is given. A triplet of the film lies 0.46 eV lower in r²SCAN+rVV10. The values are those without spin. Any faces with which it leaves its phase are passed over, so its faces needn't be those that it has at other thicknesses.", "r²SCAN+rVV10": 428.7, "r²SCAN": 394.7, "PBEsol": 372.3, "LDA": 385.4}, {"member": "ZnO", "note": "Its faces have over 11 μC/cm² of uncancelled charge. The gap of the film is closed in r²SCAN+rVV10, so electrons may have moved between its faces or into empty states. Its k-mesh is then too coarse, so its energies and the vacuum's step are unsure, and no band edge is given. The bare film that its change counts from is only metastable, 0.14 J/m² over one that has left the phase, in r²SCAN+rVV10.", "r²SCAN+rVV10": 223.1, "r²SCAN": 197.8, "PBEsol": 176.8, "LDA": 179.3}], "agreement": {"margin": 3.0, "all methods": {"on_each_member's_sign": {"agree": 3, "disagree": 0}, "on_each_pair's_order": {"agree": 2, "disagree": 1}}, "r²SCAN against r²SCAN+rVV10": {"on_each_member's_sign": {"agree": 3, "disagree": 0}, "on_each_pair's_order": {"agree": 2, "disagree": 0, "too_close_to_tell": 1}, "mean_difference": -28.7, "mean_absolute_difference_as_percent_of_the_mean_size": 8.0, "mean_absolute_difference_in_changes_between_members_as_percent_of_their_mean_size": 4.2}, "PBEsol against r²SCAN+rVV10": {"on_each_member's_sign": {"agree": 3, "disagree": 0}, "on_each_pair's_order": {"agree": 2, "disagree": 0, "too_close_to_tell": 1}, "mean_difference": -48.5, "mean_absolute_difference_as_percent_of_the_mean_size": 13.5, "mean_absolute_difference_in_changes_between_members_as_percent_of_their_mean_size": 6.7}, "LDA against r²SCAN+rVV10": {"on_each_member's_sign": {"agree": 3, "disagree": 0}, "on_each_pair's_order": {"agree": 2, "disagree": 0, "too_close_to_tell": 1}, "mean_difference": -45.2, "mean_absolute_difference_as_percent_of_the_mean_size": 12.6, "mean_absolute_difference_in_changes_between_members_as_percent_of_their_mean_size": 2.5}}}, {"quantity": "the energy of the change from the bare film, against free H2O at 0 K, in eV for each pair of charges", "methods_and_checks": ["Single points, in VASP unless another code is named, on r²SCAN+rVV10 structures that the learned potential PET-MAD searched, at 0 K with static nuclei. One-shot HSE06 is HSE06's energy and levels on r²SCAN+rVV10's orbitals, without self-consistency. It hasn't been checked against measurements. A search with twice the effort, from another seed, found a lower form, by over 0.02 J/m², in 3 of 34 films with an ending or moved ions that keep their phase. The largest gain was 0.09 J/m², or 8% of their mean surface energy. The records give the forms so found, but a film with no such start may have missed as much."], "members": [{"member": "AlN", "note": "A film that we count as having left this phase is 0.59 J/m² lower in r²SCAN+rVV10. Its faces have over 11 μC/cm² of uncancelled charge. The gap of the film is closed in r²SCAN+rVV10, so electrons may have moved between its faces or into empty states. Its k-mesh is then too coarse, so its energies and the vacuum's step are unsure, and no band edge is given. Any faces with which it leaves its phase are passed over, so its faces needn't be those that it has at other thicknesses. The bare film that its change counts from is only metastable, 0.69 J/m² over one that has left the phase, in r²SCAN+rVV10.", "r²SCAN+rVV10": -6.37, "r²SCAN": -6.296, "PBEsol": -5.768, "LDA": -6.32}, {"member": "GaN", "note": "A film that we count as having left this phase is 0.36 J/m² lower in r²SCAN+rVV10. Its faces have over 11 μC/cm² of uncancelled charge. The gap of the film is closed in r²SCAN+rVV10, so electrons may have moved between its faces or into empty states. Its k-mesh is then too coarse, so its energies and the vacuum's step are unsure, and no band edge is given. A triplet of the film lies 0.46 eV lower in r²SCAN+rVV10. The values are those without spin. Any faces with which it leaves its phase are passed over, so its faces needn't be those that it has at other thicknesses.", "r²SCAN+rVV10": -5.088, "r²SCAN": -4.984, "PBEsol": -4.591, "LDA": -4.885}, {"member": "ZnO", "note": "Its faces have over 11 μC/cm² of uncancelled charge. The gap of the film is closed in r²SCAN+rVV10, so electrons may have moved between its faces or into empty states. Its k-mesh is then too coarse, so its energies and the vacuum's step are unsure, and no band edge is given. The bare film that its change counts from is only metastable, 0.14 J/m² over one that has left the phase, in r²SCAN+rVV10.", "r²SCAN+rVV10": -3.634, "r²SCAN": -3.607, "PBEsol": -3.23, "LDA": -3.202}], "agreement": {"margin": 0.03, "all methods": {"on_each_member's_sign": {"agree": 3, "disagree": 0}, "on_each_pair's_order": {"agree": 3, "disagree": 0}}, "r²SCAN against r²SCAN+rVV10": {"on_each_member's_sign": {"agree": 3, "disagree": 0}, "on_each_pair's_order": {"agree": 3, "disagree": 0}, "mean_difference": 0.0683, "mean_absolute_difference_as_percent_of_the_mean_size": 1.4, "mean_absolute_difference_in_changes_between_members_as_percent_of_their_mean_size": 2.8}, "PBEsol against r²SCAN+rVV10": {"on_each_member's_sign": {"agree": 3, "disagree": 0}, "on_each_pair's_order": {"agree": 3, "disagree": 0}, "mean_difference": 0.501, "mean_absolute_difference_as_percent_of_the_mean_size": 10.0, "mean_absolute_difference_in_changes_between_members_as_percent_of_their_mean_size": 7.2}, "LDA against r²SCAN+rVV10": {"on_each_member's_sign": {"agree": 3, "disagree": 0}, "on_each_pair's_order": {"agree": 3, "disagree": 0}, "mean_difference": 0.228, "mean_absolute_difference_as_percent_of_the_mean_size": 4.5, "mean_absolute_difference_in_changes_between_members_as_percent_of_their_mean_size": 14.0}}}, {"quantity": "the vacuum's level beside the polarisation's negative face, over that beside its positive one, in eV", "methods_and_checks": ["Single points, in VASP unless another code is named, on r²SCAN+rVV10 structures that the learned potential PET-MAD searched, at 0 K with static nuclei. One-shot HSE06 is HSE06's energy and levels on r²SCAN+rVV10's orbitals, without self-consistency. It hasn't been checked against measurements. A search with twice the effort, from another seed, found a lower form, by over 0.02 J/m², in 3 of 34 films with an ending or moved ions that keep their phase. The largest gain was 0.09 J/m², or 8% of their mean surface energy. The records give the forms so found, but a film with no such start may have missed as much. With hydrogen on the faces, the levels depend on which of several nearly tied arrangements is lowest. In 33 of our first 94 watered films with several forms, those within 0.1 eV of each other differed by over 0.5 eV in the vacuum's step, and by up to 1.9 eV, or 30% of an ionisation energy."], "members": [{"member": "AlN", "note": "A film that we count as having left this phase is 0.59 J/m² lower in r²SCAN+rVV10. Its faces have over 11 μC/cm² of uncancelled charge. The gap of the film is closed in r²SCAN+rVV10, so electrons may have moved between its faces or into empty states. Its k-mesh is then too coarse, so its energies and the vacuum's step are unsure, and no band edge is given. Any faces with which it leaves its phase are passed over, so its faces needn't be those that it has at other thicknesses. The bare film that its change counts from is only metastable, 0.69 J/m² over one that has left the phase, in r²SCAN+rVV10.", "r²SCAN+rVV10": 3.46, "r²SCAN": 3.53, "PBEsol": 3.24, "LDA": 3.32}, {"member": "GaN", "note": "A film that we count as having left this phase is 0.36 J/m² lower in r²SCAN+rVV10. Its faces have over 11 μC/cm² of uncancelled charge. The gap of the film is closed in r²SCAN+rVV10, so electrons may have moved between its faces or into empty states. Its k-mesh is then too coarse, so its energies and the vacuum's step are unsure, and no band edge is given. A triplet of the film lies 0.46 eV lower in r²SCAN+rVV10. The values are those without spin. Any faces with which it leaves its phase are passed over, so its faces needn't be those that it has at other thicknesses.", "r²SCAN+rVV10": 2.32, "r²SCAN": 2.36, "PBEsol": 2.25, "LDA": 2.29}, {"member": "ZnO", "note": "Its faces have over 11 μC/cm² of uncancelled charge. The gap of the film is closed in r²SCAN+rVV10, so electrons may have moved between its faces or into empty states. Its k-mesh is then too coarse, so its energies and the vacuum's step are unsure, and no band edge is given. The bare film that its change counts from is only metastable, 0.14 J/m² over one that has left the phase, in r²SCAN+rVV10.", "r²SCAN+rVV10": 3.75, "r²SCAN": 3.84, "PBEsol": 3.48, "LDA": 3.49}], "agreement": {"margin": 0.05, "all methods": {"on_each_member's_sign": {"agree": 3, "disagree": 0}, "on_each_pair's_order": {"agree": 3, "disagree": 0}}, "r²SCAN against r²SCAN+rVV10": {"on_each_member's_sign": {"agree": 3, "disagree": 0}, "on_each_pair's_order": {"agree": 3, "disagree": 0}, "mean_difference": 0.0667, "mean_absolute_difference_as_percent_of_the_mean_size": 2.1, "mean_absolute_difference_in_changes_between_members_as_percent_of_their_mean_size": 3.5}, "PBEsol against r²SCAN+rVV10": {"on_each_member's_sign": {"agree": 3, "disagree": 0}, "on_each_pair's_order": {"agree": 3, "disagree": 0}, "mean_difference": -0.187, "mean_absolute_difference_as_percent_of_the_mean_size": 5.9, "mean_absolute_difference_in_changes_between_members_as_percent_of_their_mean_size": 14.0}, "LDA against r²SCAN+rVV10": {"on_each_member's_sign": {"agree": 3, "disagree": 0}, "on_each_pair's_order": {"agree": 3, "disagree": 0}, "mean_difference": -0.143, "mean_absolute_difference_as_percent_of_the_mean_size": 4.5, "mean_absolute_difference_in_changes_between_members_as_percent_of_their_mean_size": 16.1}}}, {"quantity": "the polar shift in the film's middle, as a percentage of the crystal's", "methods_and_checks": ["Single points, in VASP unless another code is named, on r²SCAN+rVV10 structures that the learned potential PET-MAD searched, at 0 K with static nuclei. One-shot HSE06 is HSE06's energy and levels on r²SCAN+rVV10's orbitals, without self-consistency. It hasn't been checked against measurements. A search with twice the effort, from another seed, found a lower form, by over 0.02 J/m², in 3 of 34 films with an ending or moved ions that keep their phase. The largest gain was 0.09 J/m², or 8% of their mean surface energy. The records give the forms so found, but a film with no such start may have missed as much. With hydrogen on the faces, the levels depend on which of several nearly tied arrangements is lowest. In 33 of our first 94 watered films with several forms, those within 0.1 eV of each other differed by over 0.5 eV in the vacuum's step, and by up to 1.9 eV, or 30% of an ionisation energy."], "members": [{"member": "AlN", "note": "A film that we count as having left this phase is 0.59 J/m² lower in r²SCAN+rVV10. Its faces have over 11 μC/cm² of uncancelled charge. The gap of the film is closed in r²SCAN+rVV10, so electrons may have moved between its faces or into empty states. Its k-mesh is then too coarse, so its energies and the vacuum's step are unsure, and no band edge is given. Any faces with which it leaves its phase are passed over, so its faces needn't be those that it has at other thicknesses. The bare film that its change counts from is only metastable, 0.69 J/m² over one that has left the phase, in r²SCAN+rVV10.", "r²SCAN+rVV10": 48.0}, {"member": "GaN", "note": "A film that we count as having left this phase is 0.36 J/m² lower in r²SCAN+rVV10. Its faces have over 11 μC/cm² of uncancelled charge. The gap of the film is closed in r²SCAN+rVV10, so electrons may have moved between its faces or into empty states. Its k-mesh is then too coarse, so its energies and the vacuum's step are unsure, and no band edge is given. A triplet of the film lies 0.46 eV lower in r²SCAN+rVV10. The values are those without spin. Any faces with which it leaves its phase are passed over, so its faces needn't be those that it has at other thicknesses.", "r²SCAN+rVV10": 90.0}, {"member": "ZnO", "note": "Its faces have over 11 μC/cm² of uncancelled charge. The gap of the film is closed in r²SCAN+rVV10, so electrons may have moved between its faces or into empty states. Its k-mesh is then too coarse, so its energies and the vacuum's step are unsure, and no band edge is given. The bare film that its change counts from is only metastable, 0.14 J/m² over one that has left the phase, in r²SCAN+rVV10.", "r²SCAN+rVV10": 76.0}]}]}